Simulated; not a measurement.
{"formula": "K4Sb3", "space_group": "Cmcm", "property": "plasma frequency and Fermi velocity", "method": {"name": "r²SCAN+rVV10", "program": "The DFT code and BoltzTraP2 26.3.1", "known_error": "In our tests on 28 metals, its plasma frequencies missed the measured ones by 13% in the median and were mostly too high, most of all in the magnets Fe and FeSn, at 1.7 and 2.6 times the measured."}, "notes": ["BoltzTraP2 interpolated the bands from 1215 irreducible k-points. The sums over the Fermi surface are at 300 K, without spin–orbit coupling. The plasma frequency is Drude's, unscreened. All electrons are taken to have one mean free path λ, which isn't calculated. Correlations that make electrons heavier are left out."], "caution": "Some of these results are doubtful; see the notes after them.", "structure": {"cell": {"a": 5.361, "b": 12.256, "c": 16.746}, "sites": [["K", "4a", 0, 0, 0], ["K", "4c", 0, 0.029, 0.25], ["K", "8f", 0, 0.3058, 0.1063], ["Sb", "4c", 0, 0.7338, 0.25], ["Sb", "8f", 0, 0.3923, 0.6111]], "relaxed_in": "r²SCAN+rVV10", "starting_structure": "a guess, made by putting other elements into another crystal's structure, and relaxing or resizing it with learned potentials"}, "values": {"plasma_frequency_eV": 1.34, "rms_fermi_velocity_1e5_m_per_s": 3.35, "resistivity_times_mean_free_path_1e-16_ohm_m2": 93.8, "lowest_plasma_frequency_eV": 0.35, "highest_plasma_frequency_eV": 2.2, "resistivity_times_mean_free_path_along_best_axis_1e-16_ohm_m2": 35.0, "resistivity_times_mean_free_path_along_worst_axis_1e-16_ohm_m2": null}, "ground_state": {"method": "r²SCAN+rVV10", "program": "dft", "energy_above_hull_meV_per_atom": 11, "magnetic_order": "none"}, "notes_on_the_results": {"notes": ["The plasma frequency is 2.20 eV along a, 0.65 along c and 0.35 along b, with a root mean square of 1.34. On their own k-mesh, these sums have 0.24 states per eV and atom at the Fermi level.", "The resistivity times λ is 35.0 × 10⁻¹⁶ Ω m² along a, 391 along c and 1200 along b, with a harmonic mean of 93.8. A product of over 999 isn't given as a value, since it is only rough, and the k-mesh's noise can make it far too low.", "Its free electrons move almost only along one direction. Such a metal often opens a gap by a Peierls distortion, which needs a larger cell or less symmetry than the relaxation allows."]}, "run_times": {"this_property": ["r²SCAN+rVV10 single point with band energies, 9 runs (14 atoms, 96 k-points): from 7 s (bands at 40 k-points) to 62 s (bands at 320 k-points) on 16 vCPUs, summing to 5.8 min.", "BoltzTraP2, band interpolation and Boltzmann transport, 5 runs (14 atoms): from 2 s (3 bands, 40 irreducible k-points) to 8 s (4 bands, 1,215 irreducible k-points) on 4 vCPUs (AMD EPYC), summing to 17 s.", "Together these used 93 vCPU-minutes."]}}